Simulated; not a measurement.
{"material": "Cmcm CaAg(111) on R-3m LaSb₅O₁₂(10-14)", "family": "metals on semiconductors and insulators", "design": {"substrate": "LaSb5O12", "film": "CaAg", "fit": 1}, "method": "Our DFT code. r²SCAN+rVV10 with PAW at 480 eV and a dipole correction, on two stoichiometric slabs that meet at one interface, in vacuum. A metal's slab is about 12 Å thick, and another's about 18 to 22 Å, or less in the densest crystals. The learned potential PET-MAD, with D3, thins the strained film, relaxes each slab's far face, and searches the placings of a few stored endings. It moves a magnetic metal, and some other magnets, only as a whole, and those thin as a usual metal does. For up to three pairs of endings, DFT then relaxes up to 6 Å on each side of the interface, with the rest of the film rigid, and the same atoms of each slab alone. The values are those of the pair with the highest work of separation less the cost of its two cuts, which is the potential's less what the bare slabs gain in DFT. Band edges are the unstrained bulk crystals' in HSE06, plus spin–orbit shifts from r²SCAN in VASP where an element is as heavy as Cu (in a magnet, only with Se, Br, Te or I). They are lined up by the atoms' potentials in each slab's middle, and followed to the interface along any field there. Where a metal's carriers enter r²SCAN's own bands, they are read just behind the relaxed atoms. The crystals were relaxed once beforehand in VASP's r²SCAN+rVV10, and PET-MAD ranked their faces.", "check_against_measurements": {"summary": "The barriers were compared with published measurements on 249 pairs, whatever face was measured and with a pair's two barriers related by its measured gap, and were 0.45 eV off for electrons and 0.53 for holes (root mean square), with the largest misses on wide gaps. Their differences between two substrates under one metal beat predicting none, though for electrons only narrowly without the gaps of over 5 eV, but those between two metals on one substrate didn't: they were 0.44 eV off against 0.38, though 70% of those measured at 0.2 eV or more had the right sign. The works were compared with those of 62 pairs, mostly from liquid drops on ceramics or glass and then raised by 28% (the median by which the solid metals' calculated surface energies exceed their liquids' measured surface tensions), and were 0.76 J/m² too high on average, most of all on nitrides, SiC and diamond, and their differences were worse than predicting none (1.04 against 0.54 J/m²). The dipole is unchecked. Where two metals' barriers were calculated to differ by 0.65 eV or more, the measured difference was typically a third of that, so a ranking of metals is the calculation's, and may not hold in real contacts. The 25 electron barriers that were calculated at 0.6 eV or less, with 1.5 eV or more for holes, were 0.5 eV too low on average. About a fifth of the library was added after this comparison: most of its magnets, ordered alloys and semimetals, every crystal of over 24 atoms, and those with Pr, Nd or a noble gas. Eleven electron barriers with those metals, seven of them Cr's, were then 0.77 eV off, or 0.43 without Cr on BN, which was 2.2 eV too low. Three more were stopped unfinished.", "properties": {"electron barrier": {"bar": "missed, with an error in a change of substrate of 0.63 eV, against a bar of 0.40 and 1.31 for predicting no change", "least_change_taken_as_resolved": "0.65 eV"}, "hole barrier": {"bar": "missed, with an error in a change of substrate of 0.80 eV, against a bar of 0.40 and 1.71 for predicting no change", "least_change_taken_as_resolved": "0.8 eV"}}, "failed": {"a barrier's change between two metals on one substrate": "an error of 0.44 eV, against a bar of 0.40 and 0.38 for predicting no change", "work of separation": "an error in a change of 1.04 J/m², against a bar of 0.45 and 0.54 for predicting no change"}}, "known_limit": "Against measurements of liquid metals on crystals with a gap, this method's works of separation did worse than predicting no change. They are those of ideal, clean faces, and can be many times the measured ones, above all on diamond, SiC and nitrides.", "no_result": "In the learned potential PET-MAD the two crystals' atoms mix at once, so the search found no abrupt interface.", "run_times": ["HSE06 band edges of a bulk crystal in our DFT code (18 atoms): 17 s on 16 vCPUs (AMD EPYC).", "r²SCAN+rVV10 potentials and edges of a bulk crystal in our DFT code (18 atoms): 7 s on 16 vCPUs (AMD EPYC)."]}